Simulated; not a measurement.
{"property": "nucleation of a metal on a surface: a small cluster, flat against heaped", "metal": "Pd", "atoms": 4, "substrate": "bare wurtzite ZnO(10-10)", "series": ["Pd clusters on bare wurtzite ZnO(10-10), by the number of atoms", "Clusters of 4 atoms on bare wurtzite ZnO(10-10), by the metal", "Clusters of 4 Pd atoms, by the substrate"], "slab": "The slab was cut from the bulk crystal, with 4 bilayers, of which the lowest 2 are held. Its back is bare and relaxed. Its cell has 128 atoms.", "method": "Plane-wave PAW DFT, with a dipole correction, a 2×2 k-mesh shifted off Γ and 0.03 eV of Gaussian smearing, from which the energies are extrapolated to none. r²SCAN+rVV10 (cutoff 570 eV) chose the structures. PBEsol (510 eV) and rev-vdW-DF2 (510 eV) relaxed those again wherever they give a value, with no wider search. All are on r²SCAN+rVV10's lattice. HSE06+D3(BJ) (510 eV) gives single points on r²SCAN+rVV10's structures. In the DFT code each final energy had a search for lower electronic states with collinear spins, which doesn't try every magnetic order. There is no spin–orbit, zero-point or thermal term, and no vibrations were calculated. The free atom is in each method's lowest state, which needn't be the real atom's.", "search": "The learned potentials PET-MAD-S v1.6.0 and PET-OMat-S v1.0.0 (with D3) and a third one relaxed 450 random, grown and altered starts, and any that split or came within 4.3 Å of its periodic image was dropped. r²SCAN+rVV10 at 450 eV on a 1×1 k-mesh shifted off Γ began to relax 17 of their low structures, and went on with 7, of which 3 had the full settings. A potential also chose some of the relaxations' steps, but every structure here ends on DFT's own forces (at most 0.06 eV/Å, or 0.08 in the other relaxed methods).", "definitions": "A cluster is heaped if an atom sits on top of others, or stands over 1.2 Å above one and clearly further from the slab, so an upright one counts. Any other is called flat, and can be tilted, puckered or even three-dimensional. Either may be a saddle. One under which a bond of the slab has parted counts apart, as reacted. Reactions, alloying and defects weren't searched for. But for their difference, the energies are of the lower of flat and heaped, and a positive binding is a gain.", "known_errors": "This method missed our own marks against measurements. In r²SCAN+rVV10, dimers' binding on metals had a median error of 47% (0.09 eV; always guessing the measured median gives 34%), too strong in 6 of 14, with the right sign in 10 of 11 changes over 0.1 eV. Lone atoms' binding, nearly all on metals, had a median error of 26% (0.53 eV; always guessing the measured median gives 15%), too strong in 21 of 26, with the right sign in 48 of 62 changes over 0.1 eV. Whether the flat cluster of six is the lower gave the observed wetting in 50 of 59 pairs, and wrongly said 'wets' in 9 and 'does not wet' in 0, while guessing that metals alone are wetted gets 50. No nitride, silica or passivated face was among these. A search of twice the effort from another seed, on 25 random pairs of this sort, ended over 0.1 eV lower for 8 of 129 structures and as much higher for 1 (by at most 1.2 eV, or 11% of that one's binding against free atoms). It found 6 forms that the first hadn't, and missed 3. With a denser mesh (and a metal one layer thicker) or a wider sheet, the binding per atom of 12 clusters of four against free atoms moved by at most 0.09 eV (2%). Heaped less flat moved by at most 0.11 eV (10% of its mean size), but for one case whose new search missed the lowest heap, by 2.0 eV.", "doubts": ["Bulk Pd is magnetic in r²SCAN+rVV10, which the real metal isn't."], "note": "Its flat form's atoms differ in height by 1.4 Å, so that form isn't a level layer.", "energies_eV": {"heaped less flat, for the whole cluster (positive if flat is lower)": {"r²SCAN+rVV10": -0.29, "PBEsol": -0.18, "rev-vdW-DF2": -0.13, "HSE06+D3(BJ)": -0.21}, "binding per atom, against lone adatoms": {"r²SCAN+rVV10": 0.81, "PBEsol": 0.88, "rev-vdW-DF2": 0.71, "HSE06+D3(BJ)": 0.63}, "binding of the last atom, against a lone adatom": {"r²SCAN+rVV10": 1.24, "PBEsol": 1.38, "rev-vdW-DF2": 1.13}, "energy per atom over the bulk metal": {"r²SCAN+rVV10": 1.41, "PBEsol": 1.5, "rev-vdW-DF2": 1.35}, "binding per atom, against free atoms": {"r²SCAN+rVV10": 3.03, "PBEsol": 2.94, "rev-vdW-DF2": 2.67, "HSE06+D3(BJ)": 2.39}, "binding against two clusters, of 2 and 2 atoms": {"r²SCAN+rVV10": 1.84, "PBEsol": 2.24, "rev-vdW-DF2": 1.85, "HSE06+D3(BJ)": 1.58}}, "agreement_on_the_sign": {"heaped less flat, for the whole cluster (positive if flat is lower)": "all 4 methods agree", "binding per atom, against lone adatoms": "all 4 methods agree"}, "structures_in_r²SCAN+rVV10": {"surface_cell_ang": [[12.9, 0.0], [0.0, 10.39]], "flat": {"shape": "three-dimensional", "raised_atoms": 0, "distances_between_neighbours_ang": [2.54, 2.54, 2.55, 2.55, 2.61], "each_atom's_nearest_in_the_slab_ang": ["Zn 2.66", "Zn 2.66", "O 2.31, O 2.32, Zn 2.54", "O 2.29, O 2.29, Zn 2.53, Zn 2.53"], "heights_over_the_clean_slab's_highest_atom_but_H_ang": [2.75, 2.75, 1.38, 1.57], "largest_move_of_a_slab_atom_but_H_ang": 0.53, "bader_charge_e": 0.21, "atoms'_Hirshfeld_moments_muB": [0.5, 0.5, 0.4, 0.4], "moment_of_the_cell_muB": 2.0, "highest_filled_and_lowest_empty_level_on_the_mesh_from_the_vacuum_eV": [-4.67, -3.94], "binding_within_the_cluster_lifted_off_and_frozen_eV": 7.17, "binding_of_that_frozen_cluster_to_the_slab_eV": 4.66, "distance_to_its_periodic_image_ang": 6.9, "atoms_from_its_middle_ang": ["Pd 1.31 -0.04 0.64", "Pd -1.31 -0.03 0.64", "Pd -0.01 -1.73 -0.73", "Pd 0.00 1.80 -0.54"], "nearest_slab_atoms_ang": ["O -1.54 2.36 -2.13", "O 1.55 2.37 -2.13", "O -1.50 -2.81 -2.11", "O 1.51 -2.81 -2.11", "Zn -1.50 0.36 -1.98", "Zn 1.51 0.36 -1.99", "Zn 0.01 -2.12 -3.24", "Zn 0.00 2.95 -3.13", "O 0.00 -0.18 -3.21"]}, "heaped": {"shape": "three-dimensional", "raised_atoms": 1, "distances_between_neighbours_ang": [2.48, 2.53, 2.53, 2.58, 2.69, 3.33], "each_atom's_nearest_in_the_slab_ang": ["O 2.24", "O 2.30, Zn 2.46, Zn 2.63", "O 2.15", "Zn 3.69"], "heights_over_the_clean_slab's_highest_atom_but_H_ang": [1.72, 1.76, 1.62, 3.55], "largest_move_of_a_slab_atom_but_H_ang": 0.51, "bader_charge_e": 0.19, "atoms'_Hirshfeld_moments_muB": [0.6, 0.4, 0.4, 0.5], "moment_of_the_cell_muB": 2.0, "highest_filled_and_lowest_empty_level_on_the_mesh_from_the_vacuum_eV": [-4.89, -4.03], "binding_within_the_cluster_lifted_off_and_frozen_eV": 7.2, "binding_of_that_frozen_cluster_to_the_slab_eV": 4.92, "distance_to_its_periodic_image_ang": 7.8, "atoms_from_its_middle_ang": ["Pd -1.18 -0.86 -0.44", "Pd -0.46 1.73 -0.40", "Pd 1.34 -1.07 -0.54", "Pd 0.30 0.19 1.39"], "nearest_slab_atoms_ang": ["O 1.61 -2.41 -2.20", "O -1.64 -2.28 -2.11", "O -1.56 2.78 -2.13", "Zn -1.63 0.83 -2.36", "Zn 1.45 0.94 -2.03", "Zn 0.00 -1.66 -3.05", "O 1.57 2.85 -2.16", "Zn 3.23 -1.67 -3.02", "Zn 0.00 3.41 -3.06", "O 0.00 0.26 -3.29", "O 3.12 0.28 -3.06"]}}, "states_in_HSE06+D3(BJ)": {"flat": {"moment_of_the_cell_muB": 2.0, "highest_filled_and_lowest_empty_level_on_the_mesh_from_the_vacuum_eV": [-5.21, -3.37]}, "heaped": {"moment_of_the_cell_muB": 2.0, "highest_filled_and_lowest_empty_level_on_the_mesh_from_the_vacuum_eV": [-5.43, -3.46]}, "clean slab": {"band_edges_from_the_vacuum_on_a_2x2_mesh_through_Gamma_eV": [-6.7, -4.17]}, "D3's_part_of_heaped_less_flat_which_can_jump_with_coordination_eV": 0.02}, "lone_adatom": {"binding_against_the_free_atom_eV": {"r²SCAN+rVV10": 2.22, "PBEsol": 2.07, "rev-vdW-DF2": 1.96, "HSE06+D3(BJ)": 1.76}, "in_r²SCAN+rVV10": {"each_atom's_nearest_in_the_slab_ang": ["O 2.05"], "heights_over_the_clean_slab's_highest_atom_but_H_ang": [1.57], "largest_move_of_a_slab_atom_but_H_ang": 0.38, "bader_charge_e": 0.07, "atoms'_Hirshfeld_moments_muB": [0.0], "moment_of_the_cell_muB": 0.0, "highest_filled_and_lowest_empty_level_on_the_mesh_from_the_vacuum_eV": [-5.11, -3.96]}}, "free_atom's_unpaired_electrons": {"r²SCAN+rVV10": 0.0, "PBEsol": 0.0, "rev-vdW-DF2": 0.0, "HSE06+D3(BJ)": 0.0}, "bulk_metal_cohesive_energy_eV": {"r²SCAN+rVV10": 4.44, "PBEsol": 4.44, "rev-vdW-DF2": 4.02}, "clean_slab_in_r²SCAN+rVV10": {"band_edges_from_the_vacuum_on_a_2x2_mesh_through_Gamma_eV": [-5.91, -4.65]}, "other_runs": "Those of the lone adatom, the clean slab and the other references are in this pair's record of two atoms, and each smaller cluster's in its own.", "run_times": ["relaxations with a learned potential, and not DFT, 5 runs (132 atoms): 1 to 17 s each on one shared H100.", "search for a cluster's structures on the learned potential PET-MAD-S v1.6.0 (132 atoms): 452 s on 8 vCPUs (Intel Xeon).", "search for a cluster's structures on the learned potential PET-OMat-S v1.0.0 (132 atoms): 479 s on 8 vCPUs (AMD EPYC).", "r²SCAN+rVV10 points of a first look at a cluster, in the DFT code, 8 runs (132 atoms): 139 to 552 s each on 8 vCPUs (AMD EPYC, AMD EPYC 9755, Intel Xeon).", "r²SCAN+rVV10 points of a first look at a cluster (first steps chosen on PET-OMat-S v1.0.0, corrected to them), in the DFT code, 6 runs (132 atoms): 139 to 593 s each on 8 vCPUs (AMD EPYC, AMD EPYC 9755, Intel Xeon).", "r²SCAN+rVV10 points of a first look at a cluster (first steps chosen on PET-MAD-S v1.6.0, corrected to them), in the DFT code, 3 runs (132 atoms): 190 to 254 s each on 8 vCPUs (AMD EPYC, AMD EPYC 9755).", "r²SCAN+rVV10 points that relax a cluster, in the DFT code, 2 runs (132 atoms): 45 to 133 s each on 8 vCPUs (AMD EPYC).", "r²SCAN+rVV10 points that relax a cluster (first steps chosen on PET-MAD-S v1.6.0, corrected to them), in the DFT code, 2 runs (132 atoms): 103 to 154 s each on 8 vCPUs (AMD EPYC).", "r²SCAN+rVV10 points that relax a cluster (first steps chosen on PET-OMat-S v1.0.0, corrected to them), in the DFT code, 3 runs (132 atoms): 60 to 779 s each on 8 vCPUs (AMD EPYC).", "r²SCAN+rVV10 points that relax a cluster, with the search for lower states, in the DFT code, 2 runs (132 atoms): 1,314 to 1,403 s each on 16 vCPUs (Intel Xeon).", "r²SCAN+rVV10 points that relax a cluster, with the search for lower states (first steps chosen on PET-MAD-S v1.6.0, corrected to them), in the DFT code (132 atoms): 709 s on 16 vCPUs (AMD EPYC).", "PBEsol points that relax a cluster, with the search for lower states, in the DFT code (132 atoms): 463 s on 16 vCPUs (AMD EPYC).", "rev-vdW-DF2 points that relax a cluster, with the search for lower states, in the DFT code (132 atoms): 720 s on 16 vCPUs (AMD EPYC).", "HSE06+D3(BJ) single point of a cluster on its slab, with the search for lower states, in the DFT code, 2 runs (132 atoms): 2,319 to 3,501 s each on 32 vCPUs (AMD EPYC, Intel Xeon).", "r²SCAN+rVV10 single points of a cluster lifted off its slab, with the search for lower states, in the DFT code, 2 runs (4 atoms): 86 to 107 s each on 8 vCPUs (AMD EPYC).", "PBEsol points that relax a cluster, with the search for lower states (first steps chosen on PET-MAD-S v1.6.0, corrected to them), in the DFT code (132 atoms): 444 s on 16 vCPUs (AMD EPYC).", "rev-vdW-DF2 points that relax a cluster, with the search for lower states (first steps chosen on PET-MAD-S v1.6.0, corrected to them), in the DFT code (132 atoms): 542 s on 16 vCPUs (AMD EPYC)."]}